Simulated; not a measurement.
{"formula": "La3Y13O24", "space_group": "C2", "property": "Bader charges", "method": {"name": "r²SCAN, with Bader's analysis of the density", "program": "our DFT code", "known_error": "In our tests on over 100 crystals, our DFT code's and VASP's mean charges of an element differed by 0.01 e in the median, and by about 0.3 e at most, in perchlorates, where our DFT code's match a calculation with all the electrons."}, "notes": ["Sites are numbered by element in the order of the structure's list, and are given only where an element's atoms differ by 0.05 e or more.", "A Bader charge is not an oxidation state: in a salt it's usually smaller, and in an alloy it also counts how the atoms share the space.", "Our own script averages the atoms' charges, and gives any maximum of the density on a bond between two like atoms of a non-metal or metalloid to those atoms.", "The remaining notes are on the crystal's structure and ground state.", "The gap in r²SCAN is typically 20 to 30% too narrow, by our tests."], "values": {"mean_charges_e": {"La": 2.09, "Y": 2.21, "O": -1.46}, "charges_of_unlike_sites_e": {"O1": -1.46, "O2": -1.46, "O3": -1.48, "O4": -1.45, "O5": -1.45, "O6": -1.42, "O7": -1.48, "O8": -1.48, "O9": -1.46, "O10": -1.45, "O11": -1.47, "O12": -1.46}, "mean_basin_volumes_Å3": {"La": 19.3, "Y": 13.1, "O": 16.4}}, "structure": {"cell": {"a": 15.157, "b": 10.759, "c": 10.746, "beta": 134.78}, "sites": [["La", "2a", 0, 0, 0], ["La", "4c", 0.2199, 0.5264, 0.9707], ["Y", "2a", 0, 0.4899, 0], ["Y", "2b", 0, 0.0599, 0.5], ["Y", "2b", 0, 0.5624, 0.5], ["Y", "4c", 0.0048, 0.7742, 0.2538], ["Y", "4c", 0.0065, 0.2806, 0.2618], ["Y", "4c", 0.2191, 0.0282, 0.4716], ["Y", "4c", 0.2476, 0.7792, 0.7123], ["Y", "4c", 0.2492, 0.2751, 0.7792], ["O", "4c", 0.0971, 0.406, 0.7005], ["O", "4c", 0.0968, 0.6467, 0.9926], ["O", "4c", 0.098, 0.9076, 0.4873], ["O", "4c", 0.1056, 0.153, 0.2232], ["O", "4c", 0.1229, 0.1422, 0.771], ["O", "4c", 0.1275, 0.9043, 0.9759], ["O", "4c", 0.1298, 0.636, 0.478], ["O", "4c", 0.131, 0.4204, 0.2822], ["O", "4c", 0.1329, 0.3649, 0.0162], ["O", "4c", 0.134, 0.6855, 0.7497], ["O", "4c", 0.1421, 0.1761, 0.5242], ["O", "4c", 0.1487, 0.8749, 0.2736]], "relaxed_in": "r²SCAN", "starting_structure": "a guess, made by putting other elements into another crystal's structure, and relaxing or resizing it with learned potentials"}, "ground_state": {"method": "r²SCAN", "program": "our DFT code", "energy_above_hull_meV_per_atom": 17, "magnetic_order": "none"}, "run_times": {"this_property": ["Our DFT code, r²SCAN single point with Bader charges (40 atoms, 4×4×4 k-mesh): 35 s on 16 vCPUs (AMD EPYC)."]}}